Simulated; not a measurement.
{"series": "Adsorption of C4F8 on the hydroxylated (100) faces of Si and Ge", "what_changes": "the share of Ge", "about": "These values are gathered from the members' own records, and the series may have further members that aren't given here. A pair of members is compared in the methods that have both. The methods disagree on it if two put it in opposite orders, each by more than any stated margin, and it's otherwise too close to tell if one is within that margin. Signs are counted likewise. A percentage is null where the mean size is within the margin. Agreement between methods doesn't show that they're right.", "quantities": [{"quantity": "adsorption energy, in eV", "methods_and_checks": ["Plane-wave PAW DFT, with one adsorbate in a periodic slab's cell. A learned potential proposed the poses, r²SCAN+rVV10 relaxed the best, and the other functionals took its lowest structure, which they relaxed again on metals and left as it was elsewhere, so another form may be lower in them. Each value is for the lowest structure found in which the adsorbate stays whole, counted from the clean slab and the free adsorbate, and is negative for binding. A member that reacted in every start, or in effect in its lowest structure, is missing. Reactions weren't searched for and no barrier was calculated, so a member with no remark on a lower product may be only metastable too. Members can also differ in their cell, as each one's coverage shows, and unlike surfaces in their slab's thickness and in how fully they're ended."], "members": [{"member": "Si(100)-(2×1), with one OH and one H on each dimer, and every OH on the same side of the row", "note": "0.8 per nm²; hydrogen-bonded; counted from a metastable form of the clean slab; its class is unchecked against measurements", "r²SCAN+rVV10": -0.39, "rev-vdW-DF2": -0.3, "RPBE-D3": -0.18, "HSE06-D3": -0.26, "ωB97M-V": -0.39}, {"member": "Si₀.₅Ge₀.₅(100), with OH on each dimer's Si and H on its Ge, on alternate sides of the row", "note": "0.8 per nm²; no bond to the surface; its class is unchecked against measurements", "r²SCAN+rVV10": -0.45, "rev-vdW-DF2": -0.33, "RPBE-D3": -0.22, "HSE06-D3": -0.32, "ωB97M-V": -0.47}, {"member": "Ge(100)-(2×1), with one OH and one H on each dimer, and every OH on the same side of the row", "note": "0.8 per nm²; hydrogen-bonded; its class is unchecked against measurements", "r²SCAN+rVV10": -0.46, "rev-vdW-DF2": -0.35, "RPBE-D3": -0.23, "HSE06-D3": -0.3, "ωB97M-V": -0.44}], "agreement": {"margin": 0.05, "all methods": {"on_each_member's_sign": {"agree": 3, "disagree": 0}, "on_each_pair's_order": {"agree": 0, "disagree": 0, "too_close_to_tell": 3}}, "rev-vdW-DF2 against r²SCAN+rVV10": {"on_each_member's_sign": {"agree": 3, "disagree": 0}, "on_each_pair's_order": {"agree": 0, "disagree": 0, "too_close_to_tell": 3}, "mean_difference": 0.107, "mean_absolute_difference_as_percent_of_the_mean_size": 24.6, "mean_absolute_difference_in_changes_between_members_as_percent_of_their_mean_size": null}, "RPBE-D3 against r²SCAN+rVV10": {"on_each_member's_sign": {"agree": 3, "disagree": 0}, "on_each_pair's_order": {"agree": 0, "disagree": 0, "too_close_to_tell": 3}, "mean_difference": 0.223, "mean_absolute_difference_as_percent_of_the_mean_size": 51.5, "mean_absolute_difference_in_changes_between_members_as_percent_of_their_mean_size": null}, "HSE06-D3 against r²SCAN+rVV10": {"on_each_member's_sign": {"agree": 3, "disagree": 0}, "on_each_pair's_order": {"agree": 1, "disagree": 0, "too_close_to_tell": 2}, "mean_difference": 0.14, "mean_absolute_difference_as_percent_of_the_mean_size": 32.3, "mean_absolute_difference_in_changes_between_members_as_percent_of_their_mean_size": null}, "ωB97M-V against r²SCAN+rVV10": {"on_each_member's_sign": {"agree": 3, "disagree": 0}, "on_each_pair's_order": {"agree": 1, "disagree": 0, "too_close_to_tell": 2}, "mean_difference": 0.0, "mean_absolute_difference_as_percent_of_the_mean_size": 3.1, "mean_absolute_difference_in_changes_between_members_as_percent_of_their_mean_size": null}}}]}